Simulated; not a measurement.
{"property": "nucleation of a metal on a surface: a small cluster, flat against heaped", "metal": "Mo", "atoms": 5, "substrate": "Rh(111)", "series": ["Mo clusters on Rh(111), by the number of atoms", "Clusters of 5 atoms on Rh(111), by the metal", "Clusters of 5 Mo atoms, by the substrate"], "slab": "The slab was cut from the bulk crystal, and its lowest 32 atoms are held. Its cell has 64 atoms.", "method": "Plane-wave PAW DFT, with a dipole correction, a 3×3 k-mesh and 0.15 eV of Gaussian smearing, from which the energies are extrapolated to none. PBEsol (cutoff 420 eV) chose the structures. r²SCAN+rVV10 (450 eV) and RPBE (420 eV) relaxed those again wherever they give a value, with no wider search. Each of these has its own lattice constant. In the DFT code each final energy had a search for lower electronic states with collinear spins, which doesn't try every magnetic order. There is no spin–orbit, zero-point or thermal term, and no vibrations were calculated. The free atom is in each method's lowest state, which needn't be the real atom's.", "search": "The learned potentials PET-MAD-S v1.6.0 and PET-OMat-S v1.0.0 (with D3) relaxed 200 random, grown and altered starts, and any that split or came within 4.3 Å of its periodic image was dropped. PBEsol at 420 eV on a 2×2 k-mesh shifted off Γ began to relax 16 of their low structures, and went on with 5, of which 3 had the full settings. A potential also chose some of the relaxations' steps, but every structure here ends on DFT's own forces (at most 0.06 eV/Å, or 0.08 in the other relaxed methods).", "definitions": "A cluster is heaped if an atom sits on top of others, or stands over 1.2 Å above one and clearly further from the slab, so an upright one counts. Any other is called flat, and can be tilted, puckered or even three-dimensional. Either may be a saddle. One under which a bond of the slab has parted counts apart, as reacted. Reactions, alloying and defects weren't searched for. But for their difference, the energies are of the lower of flat and heaped, and a positive binding is a gain.", "known_errors": "This method missed our own marks against measurements. In r²SCAN+rVV10, dimers' binding on metals had a median error of 47% (0.09 eV; always guessing the measured median gives 34%), too strong in 6 of 14, with the right sign in 10 of 11 changes over 0.1 eV. Lone atoms' binding, nearly all on metals, had a median error of 26% (0.53 eV; always guessing the measured median gives 15%), too strong in 21 of 26, with the right sign in 48 of 62 changes over 0.1 eV. Whether the flat cluster of six is the lower gave the observed wetting in 50 of 59 pairs, and wrongly said 'wets' in 9 and 'does not wet' in 0, while guessing that metals alone are wetted gets 50. No nitride, silica or passivated face was among these. A search of twice the effort from another seed, on 25 random pairs of this sort, ended over 0.1 eV lower for 8 of 129 structures and as much higher for 1 (by at most 1.2 eV, or 11% of that one's binding against free atoms). It found 6 forms that the first hadn't, and missed 3. With a denser mesh (and a metal one layer thicker) or a wider sheet, the binding per atom of 12 clusters of four against free atoms moved by at most 0.09 eV (2%). Heaped less flat moved by at most 0.11 eV (10% of its mean size), but for one case whose new search missed the lowest heap, by 2.0 eV.", "doubts": ["Some of these results are doubtful; see the notes after them."], "energies_eV": {"heaped less flat, for the whole cluster (positive if flat is lower)": {"PBEsol": 1.13, "r²SCAN+rVV10": 1.11, "RPBE": 0.88}, "binding per atom, against lone adatoms": {"PBEsol": 0.45, "r²SCAN+rVV10": 0.43, "RPBE": 0.37}, "binding of the last atom, against a lone adatom": {"PBEsol": 0.62, "r²SCAN+rVV10": 0.59, "RPBE": 0.51}, "energy per atom over the bulk metal": {"PBEsol": 1.0, "r²SCAN+rVV10": 1.04, "RPBE": 0.94}, "binding per atom, against free atoms": {"PBEsol": 6.12, "r²SCAN+rVV10": 4.95, "RPBE": 4.71}, "binding against two clusters, of 3 and 2 atoms": {"PBEsol": 1.17, "r²SCAN+rVV10": 1.1, "RPBE": 0.94}}, "agreement_on_the_sign": {"heaped less flat, for the whole cluster (positive if flat is lower)": "all 3 methods agree", "binding per atom, against lone adatoms": "all 3 methods agree"}, "structures_in_PBEsol": {"surface_cell_ang": [[10.69, 0.0], [5.35, 9.26]], "flat": {"shape": "planar", "raised_atoms": 0, "distances_between_neighbours_ang": [2.31, 2.42, 2.49, 2.58, 2.62, 2.69, 2.79], "each_atom's_nearest_in_the_slab_ang": ["Rh 2.46, Rh 2.48, Rh 2.57", "Rh 2.54, Rh 2.57, Rh 2.59", "Rh 2.48, Rh 2.50, Rh 2.66", "Rh 2.54, Rh 2.54, Rh 2.68", "Rh 2.52, Rh 2.57, Rh 2.61"], "heights_over_the_clean_slab's_highest_atom_but_H_ang": [2.0, 2.11, 2.05, 2.11, 2.07], "largest_move_of_a_slab_atom_but_H_ang": 0.12, "bader_charge_e": 1.87, "atoms'_Hirshfeld_moments_muB": [0.0, 0.0, 0.0, 0.0, 0.0], "moment_of_the_cell_muB": 0.0, "work_function_eV": 3.84, "binding_within_the_cluster_lifted_off_and_frozen_eV": 12.81, "binding_of_that_frozen_cluster_to_the_slab_eV": 17.78, "distance_to_its_periodic_image_ang": 5.5, "atoms_from_its_middle_ang": ["Mo -2.04 1.86 -0.07", "Mo -0.83 -0.42 0.04", "Mo 0.65 -2.58 -0.02", "Mo 0.37 1.76 0.04", "Mo 1.85 -0.61 0.00"], "nearest_slab_atoms_ang": ["Rh -0.79 2.66 -2.03", "Rh 1.92 -2.04 -2.07", "Rh -2.20 0.28 -1.98", "Rh -0.84 -2.06 -1.96", "Rh 0.53 0.28 -2.01", "Rh -3.53 2.64 -2.01", "Rh 3.25 0.31 -2.00", "Rh 0.53 -4.36 -1.99", "Rh 1.90 2.63 -1.99"]}, "heaped": {"shape": "three-dimensional", "raised_atoms": 1, "distances_between_neighbours_ang": [2.3, 2.36, 2.36, 2.6, 2.6, 2.74, 2.93, 2.93], "each_atom's_nearest_in_the_slab_ang": ["Rh 2.44, Rh 2.51, Rh 2.51", "Rh 2.44, Rh 2.51, Rh 2.51", "Rh 3.76", "Rh 2.49, Rh 2.54, Rh 2.71", "Rh 2.49, Rh 2.55, Rh 2.71"], "heights_over_the_clean_slab's_highest_atom_but_H_ang": [1.98, 1.98, 3.57, 2.13, 2.13], "largest_move_of_a_slab_atom_but_H_ang": 0.1, "bader_charge_e": 1.79, "atoms'_Hirshfeld_moments_muB": [0.0, 0.0, 0.0, 0.0, 0.0], "moment_of_the_cell_muB": 0.0, "work_function_eV": 3.77, "binding_within_the_cluster_lifted_off_and_frozen_eV": 14.57, "binding_of_that_frozen_cluster_to_the_slab_eV": 14.88, "distance_to_its_periodic_image_ang": 6.9, "atoms_from_its_middle_ang": ["Mo 0.51 -1.88 -0.38", "Mo 1.89 0.49 -0.37", "Mo 0.26 -0.15 1.21", "Mo -1.90 -0.23 -0.23", "Mo -0.75 1.76 -0.23"], "nearest_slab_atoms_ang": ["Rh -0.79 -1.09 -2.28", "Rh 0.55 1.23 -2.28", "Rh 1.98 -1.14 -2.28", "Rh 3.31 1.23 -2.30", "Rh 0.59 -3.49 -2.30", "Rh -2.13 1.23 -2.30", "Rh -3.43 -1.12 -2.28", "Rh -0.75 3.53 -2.28"]}}, "lone_adatom": {"binding_against_the_free_atom_eV": {"PBEsol": 5.67, "r²SCAN+rVV10": 4.52, "RPBE": 4.33}, "in_PBEsol": {"each_atom's_nearest_in_the_slab_ang": ["Rh 2.28, Rh 2.28, Rh 2.28"], "heights_over_the_clean_slab's_highest_atom_but_H_ang": [1.64], "largest_move_of_a_slab_atom_but_H_ang": 0.16, "bader_charge_e": 0.71, "atoms'_Hirshfeld_moments_muB": [0.0], "moment_of_the_cell_muB": 0.0, "work_function_eV": 4.5}}, "free_atom's_unpaired_electrons": {"PBEsol": 6.0, "r²SCAN+rVV10": 6.0, "RPBE": 6.0}, "bulk_metal_cohesive_energy_eV": {"PBEsol": 7.12, "r²SCAN+rVV10": 5.99, "RPBE": 5.65}, "clean_slab_in_PBEsol": {"work_function_eV": 5.29}, "other_runs": "Those of the lone adatom, the clean slab and the other references are in this pair's record of two atoms, and each smaller cluster's in its own.", "notes_on_the_results": {"doubts": ["With 4 Mo a reacted structure lies lower in PBEsol, so the intact ones that the energies use are only metastable.", "The program questioned the state or energy of the heaped cluster in r²SCAN+rVV10 (lower_energy_magnetic_state).", "The clean slab is magnetic in r²SCAN+rVV10, which may be an artefact, and the energies there include whatever of that magnetism the metal quenches."]}, "run_times": ["search for a cluster's structures on the learned potential PET-MAD-S v1.6.0 (69 atoms): 331 s on 8 vCPUs (Intel Xeon).", "search for a cluster's structures on the learned potential PET-OMat-S v1.0.0 (69 atoms): 207 s on 8 vCPUs (AMD EPYC).", "PBEsol points of a first look at a cluster (first steps chosen on PET-MAD-S v1.6.0, corrected to them), in the DFT code, 11 runs (69 atoms): 135 to 322 s each on 8 vCPUs (AMD EPYC, Intel Xeon).", "PBEsol points of a first look at a cluster (first steps chosen on PET-OMat-S v1.0.0, corrected to them), in the DFT code, 5 runs (69 atoms): 127 to 439 s each on 8 vCPUs (AMD EPYC, Intel Xeon).", "PBEsol points that relax a cluster (first steps chosen on PET-OMat-S v1.0.0, corrected to them), in the DFT code (69 atoms): 213 s on 8 vCPUs (Intel Xeon).", "PBEsol points that relax a cluster (first steps chosen on PET-MAD-S v1.6.0, corrected to them), in the DFT code (69 atoms): 85 s on 8 vCPUs (AMD EPYC).", "PBEsol points that relax a cluster, with the search for lower states (first steps chosen on PET-OMat-S v1.0.0, corrected to them), in the DFT code (69 atoms): 425 s on 16 vCPUs (AMD EPYC).", "PBEsol points that relax a cluster, with the search for lower states (first steps chosen on PET-MAD-S v1.6.0, corrected to them), in the DFT code, 2 runs (69 atoms): 276 to 419 s each on 16 vCPUs (AMD EPYC, Intel Xeon).", "r²SCAN+rVV10 points that relax a cluster, with the search for lower states (first steps chosen on PET-OMat-S v1.0.0, corrected to them), in the DFT code (69 atoms): 883 s on 16 vCPUs (AMD EPYC).", "RPBE points that relax a cluster, with the search for lower states (first steps chosen on PET-OMat-S v1.0.0, corrected to them), in the DFT code (69 atoms): 522 s on 16 vCPUs (AMD EPYC).", "PBEsol single points of a cluster lifted off its slab, with the search for lower states, in the DFT code, 2 runs (5 atoms): 41 to 83 s each on 8 vCPUs (AMD EPYC, Intel Xeon).", "r²SCAN+rVV10 points that relax a cluster, with the search for lower states (first steps chosen on PET-MAD-S v1.6.0, corrected to them), in the DFT code (69 atoms): 919 s on 16 vCPUs (Intel Xeon).", "RPBE points that relax a cluster, with the search for lower states (first steps chosen on PET-MAD-S v1.6.0, corrected to them), in the DFT code (69 atoms): 298 s on 16 vCPUs (AMD EPYC)."]}